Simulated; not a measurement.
{"series": "Adsorption of compounds of Ta on Ge(100)-(2×1), with one H on each dimer atom", "what_changes": "the ligands", "about": "These values are gathered from the members' own records, and the series may have further members that aren't given here. A pair of members is compared in the methods that have both. The methods disagree on it if two put it in opposite orders, each by more than any stated margin, and it's otherwise too close to tell if one is within that margin. Signs are counted likewise. A percentage is null where the mean size is within the margin. Agreement between methods doesn't show that they're right.", "quantities": [{"quantity": "adsorption energy, in eV", "methods_and_checks": ["Plane-wave PAW DFT, with one adsorbate in a periodic slab's cell. A learned potential proposed the poses, r²SCAN+rVV10 relaxed the best, and the other functionals took its lowest structure, which they relaxed again on metals and left as it was elsewhere, so another form may be lower in them. Each value is for the lowest structure found in which the adsorbate stays whole, counted from the clean slab and the free adsorbate, and is negative for binding. A member that reacted in every start, or in effect in its lowest structure, is missing. Reactions weren't searched for and no barrier was calculated, so a member with no remark on a lower product may be only metastable too. Members can also differ in their cell, as each one's coverage shows, and unlike surfaces in their slab's thickness and in how fully they're ended."], "members": [{"member": "TaCl5", "note": "0.8 per nm²; Ta bonded to the surface's H at 1.99 Å; its class is unchecked against measurements", "r²SCAN+rVV10": -0.83, "rev-vdW-DF2": -0.75, "RPBE-D3": -0.82, "HSE06-D3": -1.09, "ωB97M-V": -0.91}, {"member": "Ta(NMe2)5", "note": "0.8 per nm²; no bond to the surface; the search also met a lower product of a reaction, at -1.17 eV in r²SCAN+rVV10; its class is unchecked against measurements", "r²SCAN+rVV10": -0.84, "RPBE-D3": -0.77, "HSE06-D3": -1.02, "ωB97M-V": -1.0}, {"member": "Ta(NtBu)(NEt2)3", "note": "0.4 per nm²; no bond to the surface; its class is unchecked against measurements. ", "r²SCAN+rVV10": -0.81, "HSE06-D3": -1.03, "ωB97M-V": -1.0}]}]}